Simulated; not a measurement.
{"series": "Adsorption of compounds of Mo on Si₀.₅Ge₀.₅(100), with OH on each dimer's Si and H on its Ge, on alternate sides of the row", "what_changes": "the ligands", "about": "These values are gathered from the members' own records, and the series may have further members that aren't given here. A pair of members is compared in the methods that have both. The methods disagree on it if two put it in opposite orders, each by more than any stated margin, and it's otherwise too close to tell if one is within that margin. Signs are counted likewise. A percentage is null where the mean size is within the margin. Agreement between methods doesn't show that they're right.", "quantities": [{"quantity": "adsorption energy, in eV", "methods_and_checks": ["Plane-wave PAW DFT, with one adsorbate in a periodic slab's cell. A learned potential proposed the poses, r²SCAN+rVV10 relaxed the best, and the other functionals took its lowest structure, which they relaxed again on metals and left as it was elsewhere, so another form may be lower in them. Each value is for the lowest structure found in which the adsorbate stays whole, counted from the clean slab and the free adsorbate, and is negative for binding. A member that reacted in every start, or in effect in its lowest structure, is missing. Reactions weren't searched for and no barrier was calculated, so a member with no remark on a lower product may be only metastable too. Members can also differ in their cell, as each one's coverage shows, and unlike surfaces in their slab's thickness and in how fully they're ended."], "members": [{"member": "MoO2Cl2", "note": "0.8 per nm²; Mo bonded to the surface's O at 2.35 Å, hydrogen-bonded; the search also met a lower product of a reaction, at -1.19 eV in r²SCAN+rVV10; its class is unchecked against measurements", "r²SCAN+rVV10": -0.93, "rev-vdW-DF2": -0.8, "RPBE-D3": -0.79, "HSE06-D3": -1.05, "ωB97M-V": -0.98}, {"member": "MoCl5", "note": "0.8 per nm²; Mo bonded to the surface's H at 1.96 Å, hydrogen-bonded; on a denser k-mesh than usual; this state may have a partly filled band, so its energy may depend more than usual on the coverage; its class is unchecked against measurements; its own record has a doubt", "r²SCAN+rVV10": -1.56, "rev-vdW-DF2": -1.39, "RPBE-D3": -1.48}, {"member": "MoF6", "note": "0.8 per nm²; hydrogen-bonded; on a denser k-mesh than usual; this state may have a partly filled band, so its energy may depend more than usual on the coverage; the search also met a lower product of a reaction, at -1.43 eV in r²SCAN+rVV10; its class is unchecked against measurements; its own record has a doubt", "r²SCAN+rVV10": -0.96, "rev-vdW-DF2": -0.88, "RPBE-D3": -0.88}, {"member": "Mo(CO)6", "note": "0.8 per nm²; hydrogen-bonded; its class is unchecked against measurements", "r²SCAN+rVV10": -0.62, "rev-vdW-DF2": -0.5, "RPBE-D3": -0.53, "HSE06-D3": -0.69, "ωB97M-V": -0.68}], "agreement": {"margin": 0.05, "all methods": {"on_each_member's_sign": {"agree": 4, "disagree": 0}, "on_each_pair's_order": {"agree": 5, "disagree": 0, "too_close_to_tell": 1}}, "rev-vdW-DF2 against r²SCAN+rVV10": {"on_each_member's_sign": {"agree": 4, "disagree": 0}, "on_each_pair's_order": {"agree": 5, "disagree": 0, "too_close_to_tell": 1}, "mean_difference": 0.125, "mean_absolute_difference_as_percent_of_the_mean_size": 12.3, "mean_absolute_difference_in_changes_between_members_as_percent_of_their_mean_size": 9.8}, "RPBE-D3 against r²SCAN+rVV10": {"on_each_member's_sign": {"agree": 4, "disagree": 0}, "on_each_pair's_order": {"agree": 5, "disagree": 0, "too_close_to_tell": 1}, "mean_difference": 0.0975, "mean_absolute_difference_as_percent_of_the_mean_size": 9.6, "mean_absolute_difference_in_changes_between_members_as_percent_of_their_mean_size": 6.7}, "HSE06-D3 against r²SCAN+rVV10": {"on_each_member's_sign": {"agree": 2, "disagree": 0}, "on_each_pair's_order": {"agree": 1, "disagree": 0}, "mean_difference": -0.095, "mean_absolute_difference_as_percent_of_the_mean_size": 12.3, "mean_absolute_difference_in_changes_between_members_as_percent_of_their_mean_size": 16.1}, "ωB97M-V against r²SCAN+rVV10": {"on_each_member's_sign": {"agree": 2, "disagree": 0}, "on_each_pair's_order": {"agree": 1, "disagree": 0}, "mean_difference": -0.055, "mean_absolute_difference_as_percent_of_the_mean_size": 7.1, "mean_absolute_difference_in_changes_between_members_as_percent_of_their_mean_size": 3.2}}}]}